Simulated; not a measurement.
{"material": "P6/mmm LaZn₅(10-10) on Pm-3m CsPbBr₃(100)", "family": "metals on semiconductors and insulators", "design": {"substrate": "CsPbBr3 Pm-3m", "film": "LaZn5", "fit": 1}, "method": "One abrupt interface between two stoichiometric slabs in vacuum, at 0 K, with the film strained to the substrate. Indices are on the axes of each space group's standard setting. Each crystal was relaxed beforehand in r²SCAN+rVV10 in VASP. The learned potential PET-MAD ranked its faces and endings, and with D3 chose the arrangement, and but for magnetic metals and some other magnets set the film's thinning and inner displacements and each slab's far face, which DFT holds as they are. r²SCAN+rVV10 in our DFT code (PAW, 480 eV, dipole correction) relaxed up to 6 Å on each side of the interface, and the same atoms of each slab alone, for up to three pairs of endings. The values are those of the pair with the highest work of separation less the cost of its two cuts, which is the potential's less what the bare slabs gain in DFT. Band edges are those of the unstrained bulk crystals in HSE06, plus any spin–orbit shift, lined up by the atoms' potentials in each slab's middle, and followed to the interface along any field there. The spin–orbit shifts of CsPbBr₃ are HSE06's own, on that build. They're how far the whole zone's edges move, against the mean potential, when the coupling is turned on.", "check_against_measurements": {"summary": "The barriers were compared with published measurements on 249 pairs, whatever face was measured and with a pair's two barriers related by its measured gap, and were 0.45 eV off for electrons and 0.53 for holes (root mean square), with the largest misses on wide gaps. Their differences between two substrates under one metal beat predicting none, though for electrons only narrowly without the gaps of over 5 eV, but those between two metals on one substrate didn't: they were 0.44 eV off against 0.38, though 70% of those measured at 0.2 eV or more had the right sign. The works were compared with those of 62 pairs, mostly from liquid drops on ceramics or glass and then raised by 28% (the median by which the solid metals' calculated surface energies exceed their liquids' measured surface tensions), and were 0.76 J/m² too high on average, most of all on nitrides, SiC and diamond, and their differences were worse than predicting none (1.04 against 0.54 J/m²). The dipole is unchecked. Where two metals' barriers were calculated to differ by 0.65 eV or more, the measured difference was typically a third of that, so a ranking of metals is the calculation's, and may not hold in real contacts. The 25 electron barriers that were calculated at 0.6 eV or less, with 1.5 eV or more for holes, were 0.5 eV too low on average. About a fifth of the library was added after this comparison: most of its magnets, ordered alloys and semimetals, every crystal of over 24 atoms, and those with Pr, Nd or a noble gas. Eleven electron barriers with those metals, seven of them Cr's, were then 0.77 eV off, or 0.43 without Cr on BN, which was 2.2 eV too low. Three more were stopped unfinished.", "properties": {"electron barrier": {"bar": "missed, with an error in a change of substrate of 0.63 eV, against a bar of 0.40 and 1.31 for predicting no change", "least_change_taken_as_resolved": "0.65 eV"}, "hole barrier": {"bar": "missed, with an error in a change of substrate of 0.80 eV, against a bar of 0.40 and 1.71 for predicting no change", "least_change_taken_as_resolved": "0.8 eV"}}, "failed": {"a barrier's change between two metals on one substrate": "an error of 0.44 eV, against a bar of 0.40 and 0.38 for predicting no change", "work of separation": "an error in a change of 1.04 J/m², against a bar of 0.45 and 0.54 for predicting no change"}}, "known_limit": "Against measurements of liquid metals on crystals with a gap, this method's works of separation did worse than predicting no change. They are those of ideal, clean faces, and can be many times the measured ones, above all on diamond, SiC and nitrides.", "warnings": ["Nothing tests how far the two crystals would react in time, or whether this interface could be grown. Other faces, endings or oxygen contents can give very different values."], "caution": "Some of these results are doubtful; see the notes after them.", "substrate": {"formula": "CsPbBr3", "space_group": "Pm-3m", "lattice_lengths_A": [5.88, 5.88, 5.88], "face": "(100)", "cells_in_the_ending": 1, "outer_planes_before_relaxing": "PbBr₂, CsBr at 2.9 Å", "on_the_relaxed_bare_face": "each element's outermost atom lies at a depth of 0.0 Å for Pb, 0.3 Å for Br and 2.8 Å for Cs", "hse06_gap_eV": 0.8, "r2scan_rvv10_gap_without_spin_orbit_coupling_eV": 1.89, "spin_orbit_coupling_included": true, "bare_ionisation_energy_eV": 4.92, "bare_electron_affinity_eV": 4.12}, "film": {"formula": "LaZn5", "space_group": "P6/mmm", "lattice_lengths_A": [5.41, 5.41, 4.183], "face": "(10-10)", "cells_in_the_ending": 1, "outer_planes_before_relaxing": "LaZn, Zn at 1.6 Å, Zn₂ at 2.3 Å", "on_the_relaxed_bare_face": "each element's outermost atom lies at a depth of 0.0 Å for Zn and 0.0 Å for La", "note": "The lattice lengths are the unstrained crystal's, and the bare levels the strained film's.", "bare_work_function_eV": 3.12}, "fit": "6 cells of LaZn₅(10-10) on 4 of CsPbBr₃(100), with [0001] along [011], in 138.3 Å² and 188 atoms; the film is strained by +2.5% and −0.6% in the plane and −0.7% along its normal", "values": {"electron_barrier_eV": 0.06, "hole_barrier_eV": 0.74, "work_of_separation_J_per_m2": 1.25, "shortest_distance_across_A": 2.7, "interface_dipole_eV": -1.05}, "standard_errors": {}, "definitions": {"electron_barrier_eV": "The substrate's conduction edge less the Fermi level.", "hole_barrier_eV": "The Fermi level less the substrate's valence edge.", "work_of_separation_J_per_m2": "The energy to part the interface into two relaxed slabs, with the film still strained.", "shortest_distance_across_A": "The shortest distance between an atom of the substrate and one of the film.", "interface_dipole_eV": "How far joining raises the film's levels against the substrate's, from where a common vacuum level puts them."}, "search": ["the learned potential PET-MAD, with D3's dispersion, relaxed 48 placings of 6 pairs of endings, and has a work of separation of 1.34 J/m² for this one", "CsPbBr₃ ends, before relaxing and in one cell of its face, in PbBr₂, CsBr at 2.9 Å", "LaZn₅ ends, before relaxing and in one cell of its face, in LaZn, Zn at 1.6 Å, Zn₂ at 2.3 Å"], "other_endings": ["in the same DFT with LaZn₅ ending in Zn, LaZn at 1.6 Å, which ranks 0.32 J/m² behind: electron barrier −0.08 eV, hole barrier 0.88 eV, dipole +0.06 eV and work of separation 1.04 J/m², with a bare work function of 4.10 eV for LaZn₅ and Zn–Br nearest across (its joined cell's furthest atom, of Br, moved 2.39 Å; less sure, for a field in a slab, a negative barrier, a rearranged joined cell and the start of a reaction or of mixing)", "in the same DFT with LaZn₅ ending in Zn, Zn₂ at 0.8 Å, Zn at 1.6 Å, which ranks 0.45 J/m² behind: electron barrier 0.20 eV, hole barrier 0.59 eV, dipole −0.10 eV and work of separation 0.79 J/m², with a bare work function of 4.23 eV for LaZn₅ and Zn–Br nearest across (its joined cell's furthest atom, of Br, moved 1.37 Å; less sure, for a field in a slab and a rearranged joined cell)"], "bonding": "shortest distance across 2.70 Å (Zn–Br, the film's atom first); contacts within 1.17 times their covalent radii and 0.7 Å of both atoms' shortest: Zn–Br 1.4 per nm² at 2.70–2.79 Å, Zn–Pb 3.6 per nm² at 2.81–2.93 Å, La–Br 10.1 per nm² at 2.97–3.38 Å, La–Pb 2.2 per nm² at 3.19–3.58 Å", "structure": {"cell_A": [[5.88, 5.88, 0.0], [-11.761, 11.761, 0.0], [0.0, 0.0, 50.4]], "symbols": "Cs Br Pb Br Br Cs Br Pb Br Br Cs Br Pb Br Br Cs Br Pb Br Br Cs Br Pb Br Br Cs Br Pb Br Br Cs Br Pb Br Br Cs Br Pb Br Br Cs Br Pb Br Br Cs Br Pb Br Br Cs Br Pb Br Br Cs Br Pb Br Br Cs Br Pb Br Br Cs Br Pb Br Br Cs Br Pb Br Br Cs Br Pb Br Br Zn Zn Zn Zn La Zn Zn Zn Zn Zn La Zn Zn Zn Zn Zn La Zn Zn Zn Zn Zn La Zn Zn Zn Zn Zn La Zn Zn Zn Zn Zn La Zn Zn Zn Zn Zn La Zn Zn Zn Zn Zn La Zn Zn Zn Zn Zn La Zn Zn Zn Zn Zn La Zn Zn Zn Zn Zn La Zn Zn Zn Zn Zn La Zn Zn Zn Zn Zn La Zn Zn Zn Zn Zn La Zn Zn Zn Zn Zn La Zn Zn Zn Zn Zn La Zn Zn Zn Zn Zn La Zn Zn Zn Zn Zn La Zn", "substrate_atoms": 80, "positions_from_the_learned_potential_A": [[-0.01, 11.76, 8.23], [-2.97, 8.81, 7.58], [-2.95, 8.82, 10.47], [-5.89, 8.81, 10.67], [-2.96, 5.88, 10.67], [-5.88, 5.88, 13.55], [-2.94, 8.82, 13.55], [-2.94, 8.82, 16.49], [-5.88, 8.82, 16.49], [-2.94, 5.88, 16.49], [-5.88, 5.88, 19.43], [-2.94, 8.82, 19.43], [-2.94, 8.82, 22.37], [-5.88, 8.82, 22.37], [-2.94, 5.88, 22.37], [-5.66, 5.99, 24.9], [-3.31, 8.89, 25.3], [-1.5, 8.78, 28.06], [-5.98, 8.36, 28.21], [-2.16, 5.76, 27.85], [-5.89, 11.76, 8.23], [-2.97, 14.69, 7.58], [-2.95, 14.7, 10.47], [-5.89, 14.69, 10.67], [-2.96, 11.76, 10.67], [-5.88, 11.76, 13.55], [-8.82, 8.82, 13.55], [-8.82, 8.82, 16.49], [-5.88, 14.7, 16.49], [-2.94, 11.76, 16.49], [-5.88, 11.76, 19.43], [-8.82, 8.82, 19.43], [-8.82, 8.82, 22.37], [-5.88, 14.7, 22.37], [-2.94, 11.76, 22.37], [-5.92, 11.76, 24.96], [-8.87, 8.9, 25.33], [-3.13, 14.69, 28.5], [-6.26, 14.02, 28.65], [-3.45, 11.33, 28.34], [5.87, 5.88, 8.23], [2.91, 2.93, 7.58], [2.93, 2.94, 10.47], [-0.01, 2.93, 10.67], [-8.84, 11.76, 10.67], [0.0, 0.0, 13.55], [-8.82, 14.7, 13.55], [-8.82, 14.7, 16.49], [0.0, 2.94, 16.49], [-8.82, 11.76, 16.49], [0.0, 0.0, 19.43], [-8.82, 14.7, 19.43], [-8.82, 14.7, 22.37], [0.0, 2.94, 22.37], [-8.82, 11.76, 22.37], [-11.57, 11.8, 24.82], [2.8, 2.86, 25.31], [1.38, 3.46, 28.94], [1.03, 7.09, 28.36], [-9.53, 11.71, 28.27], [-0.01, 5.88, 8.23], [2.91, 8.81, 7.58], [2.93, 8.82, 10.47], [-0.01, 8.81, 10.67], [2.92, 5.88, 10.67], [0.0, 5.88, 13.55], [2.94, 8.82, 13.55], [2.94, 8.82, 16.49], [0.0, 8.82, 16.49], [2.94, 5.88, 16.49], [0.0, 5.88, 19.43], [2.94, 8.82, 19.43], [2.94, 8.82, 22.37], [0.0, 8.82, 22.37], [2.94, 5.88, 22.37], [0.3, 5.73, 24.94], [2.6, 8.8, 25.26], [-1.47, 2.8, 28.04], [0.49, 10.84, 28.55], [4.48, 5.65, 27.98], [2.16, 8.59, 42.82], [-1.33, 3.25, 42.03], [0.75, 1.18, 42.03], [4.12, 6.63, 41.66], [-5.67, 16.43, 39.84], [-0.28, 2.22, 39.89], [4.13, 6.63, 38.34], [0.7, 1.24, 37.59], [-1.26, 3.2, 37.58], [-5.67, 16.43, 36.79], [4.13, 6.61, 35.28], [-10.1, 12.01, 35.26], [2.17, 8.56, 33.78], [-1.29, 3.24, 33.02], [0.68, 1.21, 32.89], [4.02, 6.69, 32.16], [1.99, 8.78, 30.59], [-0.51, 2.36, 30.77], [-5.68, 16.43, 42.82], [-9.17, 11.09, 42.03], [-7.09, 9.02, 42.03], [-3.72, 14.47, 41.66], [-1.75, 12.51, 39.84], [-8.13, 10.06, 39.89], [-3.71, 14.47, 38.34], [-7.14, 9.08, 37.59], [-9.1, 11.04, 37.58], [-1.75, 12.51, 36.79], [-3.71, 14.48, 35.25], [-6.18, 8.11, 35.31], [-5.67, 16.43, 33.69], [-9.14, 11.08, 32.93], [-7.12, 9.01, 33.06], [-3.75, 14.53, 32.15], [-5.78, 16.65, 30.42], [-7.95, 9.96, 30.9], [-1.76, 12.51, 42.82], [-5.25, 7.17, 42.03], [-3.17, 5.1, 42.03], [0.2, 10.55, 41.66], [2.17, 8.59, 39.84], [-4.2, 6.14, 39.89], [0.21, 10.55, 38.34], [-3.22, 5.16, 37.59], [-5.18, 7.12, 37.58], [2.17, 8.59, 36.79], [0.22, 10.54, 35.33], [-2.23, 4.16, 35.3], [-1.72, 12.47, 33.77], [-5.22, 7.17, 33.04], [-3.21, 5.1, 33.03], [0.15, 10.56, 32.33], [-1.53, 12.39, 30.51], [-4.19, 6.16, 30.95], [-0.78, 5.65, 42.82], [1.61, 6.19, 42.03], [3.69, 4.12, 42.03], [1.18, 3.69, 41.66], [-8.61, 13.49, 39.84], [2.66, 5.16, 39.89], [1.19, 3.69, 38.34], [3.64, 4.18, 37.59], [1.68, 6.14, 37.58], [-8.61, 13.49, 36.79], [1.19, 3.7, 35.26], [-7.14, 14.97, 35.27], [-0.79, 5.67, 33.76], [1.6, 6.17, 32.92], [3.69, 4.14, 32.92], [1.16, 3.66, 32.19], [-0.81, 5.76, 30.52], [2.66, 5.13, 30.78], [-8.62, 13.49, 42.82], [-6.23, 14.03, 42.03], [-4.15, 11.96, 42.03], [-6.66, 11.53, 41.66], [-4.69, 9.57, 39.84], [-5.18, 13.0, 39.89], [-6.65, 11.53, 38.34], [-4.2, 12.02, 37.59], [-6.16, 13.98, 37.58], [-4.69, 9.57, 36.79], [-6.66, 11.55, 35.27], [-3.2, 11.03, 35.3], [-8.64, 13.5, 33.76], [-6.17, 14.0, 32.97], [-4.12, 12.03, 33.0], [-6.53, 11.46, 32.21], [-8.45, 13.33, 30.63], [-5.06, 12.93, 30.82], [-4.7, 9.57, 42.82], [-2.31, 10.11, 42.03], [-0.23, 8.04, 42.03], [-2.74, 7.61, 41.66], [-0.77, 5.65, 39.84], [-1.26, 9.08, 39.89], [-2.73, 7.61, 38.34], [-0.28, 8.1, 37.59], [-2.24, 10.06, 37.58], [-0.77, 5.65, 36.79], [-2.74, 7.62, 35.32], [0.7, 7.11, 35.28], [-4.7, 9.6, 33.78], [-2.3, 10.08, 32.99], [-0.25, 8.07, 32.99], [-2.73, 7.56, 32.34], [-4.6, 9.53, 30.59], [-1.37, 9.03, 30.89]], "relaxed_positions_A": [[-0.01, 11.76, 8.23], [-2.97, 8.81, 7.58], [-2.95, 8.82, 10.47], [-5.89, 8.81, 10.67], [-2.96, 5.88, 10.67], [-5.88, 5.88, 13.55], [-2.94, 8.82, 13.55], [-2.94, 8.82, 16.49], [-5.88, 8.82, 16.49], [-2.94, 5.88, 16.49], [-5.88, 5.88, 19.43], [-2.94, 8.82, 19.43], [-2.94, 8.82, 22.37], [-5.88, 8.82, 22.37], [-2.94, 5.88, 22.37], [-5.67, 5.95, 24.93], [-3.34, 8.9, 25.32], [-1.46, 8.8, 28.0], [-6.02, 8.39, 28.17], [-2.17, 5.86, 27.78], [-5.89, 11.76, 8.23], [-2.97, 14.69, 7.58], [-2.95, 14.7, 10.47], [-5.89, 14.69, 10.67], [-2.96, 11.76, 10.67], [-5.88, 11.76, 13.55], [-8.82, 8.82, 13.55], [-8.82, 8.82, 16.49], [-5.88, 14.7, 16.49], [-2.94, 11.76, 16.49], [-5.88, 11.76, 19.43], [-8.82, 8.82, 19.43], [-8.82, 8.82, 22.37], [-5.88, 14.7, 22.37], [-2.94, 11.76, 22.37], [-5.92, 11.76, 24.94], [-8.86, 8.89, 25.31], [-3.09, 14.75, 28.36], [-6.19, 14.03, 28.61], [-3.43, 11.4, 28.32], [5.87, 5.88, 8.23], [2.91, 2.93, 7.58], [2.93, 2.94, 10.47], [-0.01, 2.93, 10.67], [-8.84, 11.76, 10.67], [0.0, 0.0, 13.55], [-8.82, 14.7, 13.55], [-8.82, 14.7, 16.49], [0.0, 2.94, 16.49], [-8.82, 11.76, 16.49], [0.0, 0.0, 19.43], [-8.82, 14.7, 19.43], [-8.82, 14.7, 22.37], [0.0, 2.94, 22.37], [-8.82, 11.76, 22.37], [-11.63, 11.8, 24.8], [2.84, 2.85, 25.3], [1.41, 3.44, 28.92], [1.03, 7.12, 28.31], [-9.53, 11.72, 28.19], [-0.01, 5.88, 8.23], [2.91, 8.81, 7.58], [2.93, 8.82, 10.47], [-0.01, 8.81, 10.67], [2.92, 5.88, 10.67], [0.0, 5.88, 13.55], [2.94, 8.82, 13.55], [2.94, 8.82, 16.49], [0.0, 8.82, 16.49], [2.94, 5.88, 16.49], [0.0, 5.88, 19.43], [2.94, 8.82, 19.43], [2.94, 8.82, 22.37], [0.0, 8.82, 22.37], [2.94, 5.88, 22.37], [0.25, 5.74, 24.9], [2.6, 8.81, 25.27], [-1.43, 2.83, 28.03], [0.55, 10.89, 28.61], [4.44, 5.66, 28.01], [2.16, 8.58, 42.87], [-1.32, 3.25, 42.08], [0.75, 1.17, 42.08], [4.12, 6.62, 41.71], [-5.67, 16.43, 39.89], [-0.28, 2.21, 39.94], [4.13, 6.63, 38.39], [0.7, 1.23, 37.63], [-1.26, 3.2, 37.63], [-5.67, 16.43, 36.84], [4.13, 6.61, 35.32], [-10.07, 12.0, 35.27], [2.18, 8.55, 33.77], [-1.28, 3.22, 33.02], [0.7, 1.22, 32.88], [4.06, 6.68, 32.18], [2.04, 8.7, 30.61], [-0.45, 2.35, 30.75], [-5.68, 16.42, 42.87], [-9.16, 11.09, 42.08], [-7.09, 9.01, 42.08], [-3.72, 14.46, 41.71], [-1.75, 12.51, 39.89], [-8.12, 10.05, 39.94], [-3.71, 14.47, 38.39], [-7.14, 9.07, 37.63], [-9.1, 11.04, 37.63], [-1.75, 12.51, 36.84], [-3.71, 14.49, 35.27], [-6.18, 8.12, 35.32], [-5.69, 16.46, 33.7], [-9.13, 11.08, 32.93], [-7.12, 9.0, 33.01], [-3.75, 14.51, 32.16], [-5.75, 16.62, 30.45], [-8.05, 9.98, 30.89], [-1.76, 12.5, 42.87], [-5.24, 7.17, 42.08], [-3.17, 5.09, 42.08], [0.2, 10.54, 41.71], [2.17, 8.59, 39.89], [-4.2, 6.13, 39.94], [0.21, 10.55, 38.39], [-3.22, 5.15, 37.63], [-5.18, 7.12, 37.63], [2.17, 8.59, 36.84], [0.22, 10.53, 35.35], [-2.21, 4.15, 35.31], [-1.72, 12.46, 33.8], [-5.22, 7.14, 33.01], [-3.2, 5.09, 33.0], [0.17, 10.51, 32.32], [-1.56, 12.4, 30.59], [-4.19, 6.12, 30.9], [-0.78, 5.64, 42.87], [1.62, 6.19, 42.08], [3.69, 4.11, 42.08], [1.18, 3.68, 41.71], [-8.61, 13.49, 39.89], [2.66, 5.15, 39.94], [1.19, 3.69, 38.39], [3.64, 4.17, 37.63], [1.68, 6.14, 37.63], [-8.61, 13.49, 36.84], [1.2, 3.69, 35.28], [-7.13, 14.96, 35.28], [-0.78, 5.65, 33.74], [1.64, 6.15, 32.95], [3.69, 4.15, 32.89], [1.2, 3.65, 32.18], [-0.81, 5.78, 30.5], [2.64, 5.17, 30.76], [-8.62, 13.48, 42.87], [-6.22, 14.03, 42.08], [-4.15, 11.95, 42.08], [-6.66, 11.52, 41.71], [-4.69, 9.57, 39.89], [-5.18, 12.99, 39.94], [-6.65, 11.53, 38.39], [-4.2, 12.01, 37.63], [-6.16, 13.98, 37.63], [-4.69, 9.57, 36.84], [-6.67, 11.55, 35.29], [-3.2, 11.01, 35.32], [-8.63, 13.5, 33.74], [-6.17, 14.0, 32.97], [-4.14, 12.02, 32.99], [-6.55, 11.45, 32.21], [-8.43, 13.32, 30.62], [-5.1, 12.94, 30.83], [-4.7, 9.56, 42.87], [-2.3, 10.11, 42.08], [-0.23, 8.03, 42.08], [-2.74, 7.6, 41.71], [-0.77, 5.65, 39.89], [-1.26, 9.07, 39.94], [-2.73, 7.61, 38.39], [-0.28, 8.09, 37.63], [-2.24, 10.06, 37.63], [-0.77, 5.65, 36.84], [-2.74, 7.61, 35.31], [0.69, 7.11, 35.3], [-4.72, 9.59, 33.76], [-2.29, 10.08, 32.97], [-0.25, 8.05, 32.97], [-2.77, 7.58, 32.28], [-4.62, 9.54, 30.58], [-1.36, 9.04, 30.85]], "largest_force_eV_per_A": 0.041}, "notes_on_the_results": {"warnings": ["The slab of CsPbBr₃ carries a field, by which its levels are put 0.13 eV higher at the interface than in its middle. The values are less sure for that.", "The joined cell has rearranged, moving an atom of Br in CsPbBr₃ by 4.3 Å, and another search could end elsewhere.", "The crystals have begun to react or mix, and the values include that. These atoms have lost at least half of their shortest bonds to their own crystal, and are bonded to the other: 2 Br of CsPbBr₃ (from Pb to La), 2 Br of CsPbBr₃ (from Pb to Zn) and 1 Pb of CsPbBr₃ (from Br to Zn).", "The comparison with measurements had no search of the whole zone, and took every spin–orbit shift from r²SCAN, so it doesn't test how the edges of CsPbBr₃ are found here."]}, "run_times": ["structure search with the learned potential PET-MAD and D3 (188 atoms): 556 s on 16 vCPUs (AMD EPYC).", "r²SCAN+rVV10 potentials and edges of a bulk crystal in our DFT code (5 atoms): 4 s on 16 vCPUs (AMD EPYC).", "HSE06 band edges of a bulk crystal in our DFT code (5 atoms): 9 s on 16 vCPUs (AMD EPYC).", "r²SCAN+rVV10 relaxation of a slab in our DFT code, 7 runs (80 to 188 atoms): 118 to 717 s each on 16 vCPUs (AMD EPYC, Intel Xeon).", "r²SCAN+rVV10 single point of a slab in our DFT code, 3 runs (188 atoms): 173 to 267 s each on 60 vCPUs (AMD EPYC).", "r²SCAN+rVV10 single point of a slab in our DFT code, 4 runs (80 to 108 atoms): 78 to 330 s each on 16 vCPUs (AMD EPYC, Intel Xeon).", "HSE06 band edges of CsPbBr₃, at listed points and over the zone, in our DFT code (5 atoms): 12 s on 16 vCPUs (Intel Xeon).", "HSE06 band edges of CsPbBr₃ over the zone, without and with spin–orbit coupling, each started from r²SCAN, in our DFT code (5 atoms): 129 s on 16 vCPUs (Intel Xeon)."]}